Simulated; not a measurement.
{"formula": "Fr2Li3I5", "space_group": "C2/m", "property": "orbital make-up of the electronic states", "method": {"name": "r²SCAN+rVV10, with Löwdin's projections of the states", "program": "our DFT code", "known_error": "In our tests on 61 crystals, our DFT code and VASP agreed within 0.05 eV on a centre and 1 point on a share nine times in ten, but another choice of orbitals often changes a share by 10 to 60% of itself, and typically moves a centre by 0.1 eV, or by 0.3 for an early metal's d and 0.7 for a metal's p."}, "notes": ["Our DFT code projects the states on free atoms' orbitals, made orthogonal by Löwdin's method, and our own script averages over energy, so counts and shares are approximate.", "A shell's centre is the mean energy of the middle 80% of its filled states, over all its element's atoms, and its marks are the means around their 10% and 90% points. Its count includes its share of the bonds, so a formally empty shell has one too.", "Energies are from the valence-band top, and states are counted down to −17 eV. A shell may have gaps between its marks, so its centre is a mean and needn't be a level. Weight in a distant band can pull a mark far out, and the centre too.", "The shares of the highest filled and the lowest empty state are means over any states that are degenerate with them. Those within 0.3 eV can differ, since a flatter band nearby can outweigh that state.", "These states are calculated without spin–orbit coupling, which would split I 5p.", "The remaining notes are on the crystal's structure and ground state.", "Nearly all the compounds of Fr from which the hull is built are copies of like elements' compounds, so a missing competing phase is likelier than usual.", "The gap of a halide in r²SCAN+rVV10 is typically 25 to 35% too narrow, by our tests.", "With spin–orbit coupling a gap in r²SCAN+rVV10 is usually too narrow, so it needn't be nearer the real one than the gap without."], "caution": "Some of these results are doubtful; see the notes after them.", "values": {"filled_shells": {"I 5p": {"electrons_per_atom": 5.7, "centre_eV": -1.01, "lower_mark_eV": -1.9, "upper_mark_eV": -0.3}}, "shares_within_0.3_eV_of_the_valence_band_top_percent": {"I 5p": 98, "the rest": 2}, "shares_within_0.3_eV_of_the_conduction_band_bottom_percent": {"I 5p": 3, "the rest": 97}, "shares_of_the_highest_filled_state_percent": {"I 5p": 98, "the rest": 2}, "shares_of_the_lowest_empty_state_percent": {"the rest": 100}}, "structure": {"cell": {"a": 17.014, "b": 4.657, "c": 10.881, "beta": 115.31}, "sites": [["Fr", "4i", 0.186, 0, 0.7251], ["Li", "2a", 0, 0, 0], ["Li", "4i", 0.4511, 0, 0.7079], ["I", "2d", 0, 0.5, 0.5], ["I", "4i", 0.1378, 0, 0.3066], ["I", "4i", 0.3995, 0, 0.0588]], "relaxed_in": "r²SCAN+rVV10", "starting_structure": "a guess, made by putting other elements into another crystal's structure, with its cell estimated from like compounds, by learned potentials and a fit to DFT's volumes"}, "ground_state": {"method": "r²SCAN+rVV10", "program": "our DFT code", "energy_above_hull_meV_per_atom": 5, "magnetic_order": "none"}, "notes_on_the_results": {"notes": ["The rest of the states lies in shells that aren't named, such as most elements' outer s, or in no orbital, as between the atoms. At the conduction-band bottom it is so large that the named shells are a poor description. Most metals' empty p shells aren't projected on, so their neighbours' counts and shares take in part of that weight."]}, "run_times": {"this_property": ["Our DFT code, r²SCAN+rVV10 single point with density of states (10 atoms, 6×6×6 k-mesh, 13×13×13 k-mesh for the density of states): 2.4 min on 16 vCPUs (Intel Xeon)."]}}